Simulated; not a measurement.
{"formula": "Zr9Ta4Pt", "space_group": "P6_3/mmc", "property": "plasma frequency and Fermi velocity", "method": {"name": "r²SCAN", "program": "The DFT code and BoltzTraP2 26.3.1", "known_error": "In our tests on 28 metals, its plasma frequencies missed the measured ones by 13% in the median and were mostly too high, most of all in the magnets Fe and FeSn, at 1.7 and 2.6 times the measured."}, "notes": ["BoltzTraP2 interpolated the bands from 528 irreducible k-points. The sums over the Fermi surface are at 300 K, without spin–orbit coupling. The plasma frequency is Drude's, unscreened. All electrons are taken to have one mean free path λ, which isn't calculated. Correlations that make electrons heavier are left out."], "structure": {"cell": {"a": 8.988, "c": 8.706}, "sites": [["Zr", "6h", 0.5441, 0.0882, 0.25], ["Zr", "12k", 0.1976, 0.3952, 0.0564], ["Ta", "2a", 0, 0, 0], ["Ta", "6h", 0.8867, 0.7734, 0.25], ["Pt", "2c", "1/3", "2/3", 0.25]], "relaxed_in": "r²SCAN", "starting_structure": "a guess, made by putting other elements into another crystal's structure, and relaxing or resizing it with learned potentials"}, "values": {"plasma_frequency_eV": 1.8, "rms_fermi_velocity_1e5_m_per_s": 1.51, "resistivity_times_mean_free_path_1e-16_ohm_m2": 25.7, "lowest_plasma_frequency_eV": 1.52, "highest_plasma_frequency_eV": 2.25, "resistivity_times_mean_free_path_along_best_axis_1e-16_ohm_m2": 17.7, "resistivity_times_mean_free_path_along_worst_axis_1e-16_ohm_m2": 33.2}, "ground_state": {"method": "r²SCAN", "program": "dft", "energy_above_hull_meV_per_atom": 26, "magnetic_order": "none"}, "notes_on_the_results": {"notes": ["The plasma frequency is 1.52 eV in the ab plane and 2.25 along c, with a root mean square of 1.80. On their own k-mesh, these sums have 1.18 states per eV and atom at the Fermi level.", "The resistivity times λ is 33.2 × 10⁻¹⁶ Ω m² in the ab plane and 17.7 along c, with a harmonic mean of 25.7."]}, "run_times": {"this_property": ["r²SCAN single point with band energies, 9 runs (28 atoms, 5×5×5 k-mesh): from 48 s (bands at 50 k-points) to 4.6 min (bands at 528 k-points) on 16 vCPUs (Intel Xeon), summing to 19 min.", "BoltzTraP2, band interpolation and Boltzmann transport, 5 runs (28 atoms): from 3 s (20 bands, 24 irreducible k-points) to 8 s (20 bands, 528 irreducible k-points) on 4 vCPUs (AMD EPYC), summing to 24 s.", "Together these used 5.0 vCPU-hours."]}}